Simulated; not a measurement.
{"material": "I4/mcm Ta₂Ni(110) on Fm-3m GeTe(111)", "family": "metals on semiconductors and insulators", "design": {"substrate": "GeTe Fm-3m", "film": "Ta2Ni", "fit": 1}, "method": "One abrupt interface between two stoichiometric slabs in vacuum, at 0 K, with the film strained to the substrate. Indices are on the axes of each space group's standard setting. Each crystal was relaxed beforehand in r²SCAN+rVV10 in VASP. The learned potential PET-MAD ranked its faces and endings, and with D3 chose the arrangement, and but for magnetic metals and some other magnets set the film's thinning and inner displacements and each slab's far face, which DFT holds as they are. r²SCAN+rVV10 in our DFT code (PAW, 480 eV, dipole correction) relaxed up to 6 Å on each side of the interface, and the same atoms of each slab alone, for up to three pairs of endings. The values are those of the pair with the highest work of separation less the cost of its two cuts, which is the potential's less what the bare slabs gain in DFT. Band edges are those of the unstrained bulk crystals in HSE06, plus any spin–orbit shift from r²SCAN in VASP, lined up by the atoms' potentials in each slab's middle, and followed to the interface along any field there.", "check_against_measurements": {"summary": "The barriers were compared with published measurements on 249 pairs, whatever face was measured and with a pair's two barriers related by its measured gap, and were 0.45 eV off for electrons and 0.53 for holes (root mean square), with the largest misses on wide gaps. Their differences between two substrates under one metal beat predicting none, though for electrons only narrowly without the gaps of over 5 eV, but those between two metals on one substrate didn't: they were 0.44 eV off against 0.38, though 70% of those measured at 0.2 eV or more had the right sign. The works were compared with those of 62 pairs, mostly from liquid drops on ceramics or glass and then raised by 28% (the median by which the solid metals' calculated surface energies exceed their liquids' measured surface tensions), and were 0.76 J/m² too high on average, most of all on nitrides, SiC and diamond, and their differences were worse than predicting none (1.04 against 0.54 J/m²). The dipole is unchecked. Where two metals' barriers were calculated to differ by 0.65 eV or more, the measured difference was typically a third of that, so a ranking of metals is the calculation's, and may not hold in real contacts. The 25 electron barriers that were calculated at 0.6 eV or less, with 1.5 eV or more for holes, were 0.5 eV too low on average. About a fifth of the library was added after this comparison: most of its magnets, ordered alloys and semimetals, every crystal of over 24 atoms, and those with Pr, Nd or a noble gas. Eleven electron barriers with those metals, seven of them Cr's, were then 0.77 eV off, or 0.43 without Cr on BN, which was 2.2 eV too low. Three more were stopped unfinished.", "properties": {"electron barrier": {"bar": "missed, with an error in a change of substrate of 0.63 eV, against a bar of 0.40 and 1.31 for predicting no change", "least_change_taken_as_resolved": "0.65 eV"}, "hole barrier": {"bar": "missed, with an error in a change of substrate of 0.80 eV, against a bar of 0.40 and 1.71 for predicting no change", "least_change_taken_as_resolved": "0.8 eV"}}, "failed": {"a barrier's change between two metals on one substrate": "an error of 0.44 eV, against a bar of 0.40 and 0.38 for predicting no change", "work of separation": "an error in a change of 1.04 J/m², against a bar of 0.45 and 0.54 for predicting no change"}}, "known_limit": "Against measurements of liquid metals on crystals with a gap, this method's works of separation did worse than predicting no change. They are those of ideal, clean faces, and can be many times the measured ones, above all on diamond, SiC and nitrides. Our DFT code often warns that a k-mesh, which is shifted off Γ, lacks the crystal's symmetry. For 107 bulk crystals with that warning, the HSE06 gaps were within 0.1 eV of VASP's. Its effect on the slabs is untested.", "warnings": ["Spin–orbit coupling may close or invert GeTe's gap, which these edges don't allow for, so they may be out by a few tenths of an eV.", "Nothing tests how far the two crystals would react in time, or whether this interface could be grown. Other faces, endings or oxygen contents can give very different values."], "caution": "Some of these results are doubtful; see the notes after them.", "substrate": {"formula": "GeTe", "space_group": "Fm-3m", "lattice_lengths_A": [5.945, 5.945, 5.945], "face": "(111)", "cells_in_the_ending": 2, "outer_planes_before_relaxing": "Ge, Te₂ at 1.7 Å", "on_the_relaxed_bare_face": "each element's outermost atom lies at a depth of 0.0 Å for Ge and 1.3 Å for Te", "hse06_gap_eV": 0.28, "r2scan_rvv10_gap_without_spin_orbit_coupling_eV": 0.12, "spin_orbit_coupling_included": true, "bare_ionisation_energy_eV": 4.43, "bare_electron_affinity_eV": 4.15}, "film": {"formula": "Ta2Ni", "space_group": "I4/mcm", "lattice_lengths_A": [6.167, 6.167, 4.831], "face": "(110)", "cells_in_the_ending": 1, "outer_planes_before_relaxing": "Ni₂, Ta at 0.8 Å, Ta₂ at 2.2 Å", "on_the_relaxed_bare_face": "each element's outermost atom lies at a depth of 0.0 Å for Ni and 0.8 Å for Ta", "note": "The lattice lengths are the unstrained crystal's, and the bare levels the strained film's.", "bare_work_function_eV": 4.45}, "fit": "3 cells of Ta₂Ni(110) on 4 of GeTe(111), with [1-1-3] along [01-1], in 61.2 Å² and 110 atoms; the film is strained by +0.5% and −3.6% in the plane and +2.2% along its normal", "values": {"electron_barrier_eV": 0.24, "hole_barrier_eV": 0.04, "work_of_separation_J_per_m2": 3.28, "shortest_distance_across_A": 2.33, "interface_dipole_eV": 0.05}, "standard_errors": {"work_of_separation_J_per_m2": 0.13, "electron_barrier_eV": 0.24, "hole_barrier_eV": 0.24, "interface_dipole_eV": 0.21, "shortest_distance_across_A": 0.1}, "definitions": {"electron_barrier_eV": "The substrate's conduction edge less the Fermi level.", "hole_barrier_eV": "The Fermi level less the substrate's valence edge.", "work_of_separation_J_per_m2": "The energy to part the interface into two relaxed slabs, with the film still strained.", "shortest_distance_across_A": "The shortest distance between an atom of the substrate and one of the film.", "interface_dipole_eV": "How far joining raises the film's levels against the substrate's, from where a common vacuum level puts them.", "standard_errors": "Rough allowances for tied endings, a field in a slab, charge in r²SCAN's bands or a semimetal's gap on the k-mesh. They aren't statistical, and leave out the method's own error."}, "search": ["the learned potential PET-MAD, with D3's dispersion, relaxed 48 placings of 3 pairs of endings, and has a work of separation of 3.35 J/m² for this one", "GeTe(111) is made neutral by a partly filled outer plane, and ends, before relaxing and in 2 cells of its face, in Ge, Te₂ at 1.7 Å", "Ta₂Ni ends, before relaxing and in one cell of its face, in Ni₂, Ta at 0.8 Å, Ta₂ at 2.2 Å"], "other_endings": ["in the same DFT with Ta₂Ni ending in Ta₂, Ta at 1.4 Å, Ni₂ at 2.2 Å, Ta at 3.0 Å, which ranks 0.08 J/m² behind: electron barrier −0.03 eV, hole barrier 0.31 eV, dipole −0.09 eV and work of separation 3.03 J/m², with a bare work function of 4.03 eV for Ta₂Ni and Ta–Ge nearest across (its joined cell's furthest atom, of Ge, moved 2.37 Å; less sure, for charge in r²SCAN's own bands, a negative barrier, a rearranged joined cell and the start of a reaction or of mixing)", "in the same DFT with Ta₂Ni ending in Ta, Ni₂ at 0.8 Å, Ta at 1.6 Å, Ta₂ at 3.0 Å, which ranks 0.73 J/m² behind: electron barrier 0.22 eV, hole barrier 0.07 eV, dipole −0.36 eV and work of separation 2.40 J/m², with a bare work function of 4.01 eV for Ta₂Ni and Ni–Ge nearest across (its joined cell's furthest atom, of Te, moved 1.65 Å; less sure, for charge in r²SCAN's own bands and a rearranged joined cell)", "another pair of endings ties with the first, in this ranking or in the potential's alone, so its values could have come first"], "bonding": "shortest distance across 2.33 Å (Ni–Ge, the film's atom first); contacts within 1.17 times their covalent radii and 0.7 Å of both atoms' shortest: Ni–Ge 13.1 per nm² at 2.33–2.57 Å, Ni–Te 13.1 per nm² at 2.53–2.79 Å, Ta–Ge 13.1 per nm² at 2.65–2.79 Å, Ta–Te 3.3 per nm² at 2.90–2.96 Å", "structure": {"cell_A": [[4.204, 7.281, 0.0], [-8.407, 0.0, 0.0], [0.0, 0.0, 50.4]], "symbols": "Ge Te Te Ge Ge Te Te Ge Ge Te Te Ge Ge Te Te Ge Ge Te Te Ge Ge Te Te Ge Ge Te Te Ge Ge Te Te Ge Ge Te Te Ge Ge Te Te Ge Ge Te Te Ge Ge Te Te Ge Ge Te Te Ge Ge Te Te Ge Ta Ta Ta Ta Ni Ni Ta Ta Ta Ta Ni Ni Ta Ta Ta Ta Ni Ni Ta Ta Ta Ta Ni Ni Ta Ta Ta Ta Ni Ni Ta Ta Ta Ta Ni Ni Ta Ta Ta Ta Ni Ni Ta Ta Ta Ta Ni Ni Ta Ta Ta Ta Ni Ni", "substrate_atoms": 56, "positions_from_the_learned_potential_A": [[-2.09, 6.06, 6.95], [-4.19, 4.82, 8.32], [-2.1, 1.15, 8.34], [0.01, 0.04, 9.87], [-2.1, 3.71, 10.39], [-2.1, 6.01, 11.94], [-4.2, 2.41, 11.85], [-2.1, 1.21, 13.62], [-0.0, 4.85, 13.62], [-4.2, 7.28, 15.34], [-2.1, 3.64, 15.34], [-4.2, 2.43, 17.05], [-2.1, 6.07, 17.05], [-2.1, 1.21, 18.77], [-0.0, 4.85, 18.77], [-2.1, 3.64, 20.49], [4.2, 7.28, 20.49], [-4.2, 2.43, 22.2], [-2.1, 6.07, 22.2], [-4.2, 4.85, 23.92], [-2.1, 1.21, 23.92], [-2.1, 3.61, 25.68], [0.02, 0.04, 25.55], [-2.11, 6.01, 27.35], [-4.13, 2.46, 27.46], [-4.28, 4.99, 28.87], [-2.11, 1.1, 29.58], [-2.11, 5.09, 31.23], [2.12, 6.06, 6.95], [0.01, 4.82, 8.32], [-6.3, 1.15, 8.34], [-4.2, 0.04, 9.87], [2.11, 3.71, 10.39], [2.1, 6.01, 11.94], [0.0, 2.41, 11.85], [-6.31, 1.21, 13.62], [-4.2, 4.85, 13.62], [0.0, 7.28, 15.34], [-6.31, 3.64, 15.34], [0.0, 2.43, 17.05], [2.1, 6.07, 17.05], [-6.31, 1.21, 18.77], [-4.2, 4.85, 18.77], [2.1, 3.64, 20.49], [-0.0, 7.28, 20.49], [0.0, 2.43, 22.2], [2.1, 6.07, 22.2], [0.0, 4.85, 23.92], [-6.31, 1.21, 23.92], [-6.31, 3.63, 25.72], [-4.23, 0.04, 25.54], [2.1, 6.0, 27.27], [-0.08, 2.46, 27.45], [0.07, 4.99, 28.87], [-6.32, 0.94, 29.29], [-6.31, 2.92, 31.18], [-6.31, 0.33, 43.45], [-4.94, 2.76, 42.31], [0.73, 2.76, 42.31], [-6.31, 0.33, 40.88], [-4.21, 1.54, 40.1], [-0.0, 6.4, 40.1], [-6.31, 2.76, 39.24], [-4.96, 0.33, 37.88], [-7.66, 0.33, 37.88], [-6.31, 2.76, 36.48], [0.01, 6.4, 35.68], [-4.2, 1.55, 35.67], [-6.31, 0.33, 34.89], [-4.92, 2.75, 33.47], [0.71, 2.75, 33.47], [-6.31, 0.34, 32.17], [0.01, 3.99, 31.18], [0.03, 1.5, 31.04], [2.09, 5.18, 43.45], [-0.74, 0.33, 42.31], [-3.48, 0.33, 42.31], [2.1, 5.18, 40.88], [-4.21, 6.4, 40.1], [-4.21, 3.97, 40.1], [-2.1, 0.33, 39.24], [-4.96, 5.18, 37.88], [0.74, 5.18, 37.88], [-2.11, 0.33, 36.48], [-4.21, 3.97, 35.67], [-4.22, 6.4, 35.68], [2.1, 5.19, 34.82], [-0.73, 0.34, 33.47], [-3.48, 0.34, 33.47], [2.1, 5.42, 32.07], [-4.24, 1.51, 31.03], [-0.01, 6.4, 31.11], [-2.11, 2.76, 43.45], [-0.74, 5.18, 42.31], [-3.48, 5.18, 42.31], [-2.11, 2.76, 40.88], [-0.0, 3.97, 40.1], [-0.0, 1.54, 40.1], [-2.1, 5.18, 39.24], [-0.75, 2.76, 37.88], [-3.46, 2.76, 37.88], [-2.11, 5.18, 36.48], [-0.01, 1.55, 35.67], [0.0, 3.97, 35.67], [-2.11, 2.76, 34.84], [-0.72, 5.18, 33.53], [-3.49, 5.19, 33.53], [-2.11, 2.56, 32.06], [-4.2, 6.4, 31.11], [-4.22, 3.99, 31.17]], "relaxed_positions_A": [[-2.09, 6.06, 6.95], [-4.19, 4.82, 8.32], [-2.1, 1.15, 8.34], [0.01, 0.04, 9.87], [-2.1, 3.71, 10.39], [-2.1, 6.01, 11.94], [-4.2, 2.41, 11.85], [-2.1, 1.21, 13.62], [0.0, 4.85, 13.62], [-4.2, 7.28, 15.34], [-2.1, 3.64, 15.34], [-4.2, 2.43, 17.05], [-2.1, 6.07, 17.05], [-2.1, 1.21, 18.77], [0.0, 4.85, 18.77], [-2.1, 3.64, 20.49], [4.2, 7.28, 20.49], [-4.2, 2.43, 22.2], [-2.1, 6.07, 22.2], [-4.2, 4.85, 23.92], [-2.1, 1.21, 23.92], [-2.11, 3.62, 25.66], [-0.01, 0.03, 25.57], [-2.09, 6.0, 27.39], [-3.96, 2.42, 27.51], [-4.32, 4.94, 28.88], [-2.13, 1.16, 29.46], [-2.12, 5.02, 31.21], [2.12, 6.06, 6.95], [0.01, 4.82, 8.32], [-6.3, 1.15, 8.34], [-4.2, 0.04, 9.87], [2.11, 3.71, 10.39], [2.1, 6.01, 11.94], [0.0, 2.41, 11.85], [-6.31, 1.21, 13.62], [-4.2, 4.85, 13.62], [0.0, 7.28, 15.34], [-6.31, 3.64, 15.34], [0.0, 2.43, 17.05], [2.1, 6.07, 17.05], [-6.31, 1.21, 18.77], [-4.2, 4.85, 18.77], [2.1, 3.64, 20.49], [0.0, 7.28, 20.49], [0.0, 2.43, 22.2], [2.1, 6.07, 22.2], [0.0, 4.85, 23.92], [-6.31, 1.21, 23.92], [-6.34, 3.65, 25.67], [-4.25, 0.04, 25.58], [2.09, 6.02, 27.28], [0.0, 2.45, 27.34], [0.07, 4.94, 28.89], [-6.31, 0.99, 29.24], [-6.32, 2.93, 31.2], [-6.32, 0.31, 43.46], [-4.95, 2.73, 42.32], [0.72, 2.73, 42.32], [-6.32, 0.31, 40.89], [-4.21, 1.52, 40.11], [-0.01, 6.38, 40.11], [-6.31, 2.74, 39.25], [-4.96, 0.31, 37.89], [-7.67, 0.31, 37.89], [-6.31, 2.73, 36.49], [0.0, 6.37, 35.67], [-4.21, 1.52, 35.67], [-6.32, 0.3, 34.86], [-4.93, 2.7, 33.47], [0.7, 2.72, 33.48], [-6.32, 0.3, 32.11], [-0.01, 3.94, 31.21], [0.01, 1.46, 31.02], [2.09, 5.16, 43.46], [-0.74, 0.31, 42.32], [-3.48, 0.31, 42.32], [2.09, 5.16, 40.89], [-4.21, 6.37, 40.11], [-4.21, 3.95, 40.11], [-2.11, 0.31, 39.25], [-4.96, 5.16, 37.89], [0.74, 5.16, 37.89], [-2.11, 0.31, 36.49], [-4.22, 3.95, 35.67], [-4.23, 6.38, 35.68], [2.1, 5.17, 34.79], [-0.73, 0.31, 33.43], [-3.49, 0.31, 33.43], [2.09, 5.46, 32.02], [-4.23, 1.45, 31.03], [-0.06, 6.36, 31.11], [-2.12, 2.73, 43.46], [-0.74, 5.16, 42.32], [-3.48, 5.16, 42.32], [-2.11, 2.74, 40.89], [-0.01, 3.95, 40.11], [-0.01, 1.52, 40.11], [-2.11, 5.16, 39.25], [-0.76, 2.73, 37.89], [-3.46, 2.73, 37.89], [-2.11, 5.16, 36.49], [-0.02, 1.52, 35.67], [0.0, 3.95, 35.67], [-2.12, 2.73, 34.84], [-0.73, 5.15, 33.51], [-3.5, 5.16, 33.51], [-2.11, 2.5, 32.04], [-4.17, 6.36, 31.11], [-4.22, 3.94, 31.21]], "largest_force_eV_per_A": 0.077}, "notes_on_the_results": {"warnings": ["GeTe's bare levels, and so the dipole, are those of its partly filled plane, and may be far from a real surface's. So may the line-up, where the crystals hardly bond.", "The Fermi level has reached r²SCAN's own valence band, whose carriers hold it back, so the barriers are less sure. The edges are read just behind the relaxed atoms.", "The joined cell has rearranged, moving an atom of Ge in GeTe by 1.5 Å, and another search could end elsewhere."]}, "run_times": ["structure search with the learned potential PET-MAD and D3 (110 atoms): 289 s on 16 vCPUs (AMD EPYC).", "r²SCAN+rVV10 potentials and edges of a bulk crystal in our DFT code (2 atoms): 3 s on 16 vCPUs (AMD EPYC).", "HSE06 band edges of a bulk crystal in our DFT code (2 atoms): 5 s on 16 vCPUs (AMD EPYC).", "r²SCAN+rVV10 relaxation of a slab in our DFT code, 7 runs (54 to 110 atoms): 39 to 949 s each on 16 vCPUs (AMD EPYC, Intel Xeon).", "r²SCAN+rVV10 single point of a slab in our DFT code, 3 runs (110 atoms): 213 to 281 s each on 60 vCPUs (AMD EPYC).", "r²SCAN+rVV10 single point of a slab in our DFT code, 4 runs (54 to 56 atoms): 59 to 113 s each on 16 vCPUs (AMD EPYC)."]}